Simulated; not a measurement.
{"formula": "SrTe3O8", "space_group": "C2/c", "property": "orbital make-up of the electronic states", "method": {"name": "r²SCAN, with Löwdin's projections of the states", "program": "our DFT code", "known_error": "In our tests on 61 crystals, our DFT code and VASP agreed within 0.05 eV on a centre and 1 point on a share nine times in ten, but another choice of orbitals often changes a share by 10 to 60% of itself, and typically moves a centre by 0.1 eV, or by 0.3 for an early metal's d and 0.7 for a metal's p."}, "notes": ["Our DFT code projects the states on free atoms' orbitals, made orthogonal by Löwdin's method, and our own script averages over energy, so counts and shares are approximate.", "A shell's centre is the mean energy of the middle 80% of its filled states, over all its element's atoms, and its marks are the means around their 10% and 90% points. Its count includes its share of the bonds, so a formally empty shell has one too.", "What a shell has below the lowest energy that is counted, as in the 2s bands of N, O and F, is left out, so its count can be short.", "Energies are from the valence-band top, and states are counted down to −12 eV, or −17 for Te 5s. A shell may have gaps between its marks, so its centre is a mean and needn't be a level. Weight in a distant band can pull a mark far out, and the centre too.", "The shares of the highest filled and the lowest empty state are means over any states that are degenerate with them. Those within 0.3 eV can differ, since a flatter band nearby can outweigh that state.", "The rest of the states lies in shells that aren't named, such as most elements' outer s, or in no orbital, as between the atoms. Most metals' empty p shells aren't projected on, so their neighbours' counts and shares take in part of that weight.", "The empty d shell of Sr is projected on for the shares, and not for the counts.", "The d shell of Sr is wide enough to take in part of the neighbours' states, so its weight in the filled states can be too high.", "These states are calculated without spin–orbit coupling, which would split Te 5p.", "The remaining notes are on the crystal's structure and ground state.", "The gap in r²SCAN is typically 20 to 30% too narrow, by our tests."], "structure": {"cell": {"a": 12.897, "b": 5.966, "c": 10.019, "beta": 115.41}, "sites": [["Sr", "4e", 0, 0.4393, 0.25], ["Te", "4a", 0, 0, 0], ["Te", "8f", 0.2117, 0.0932, 0.857], ["O", "8f", 0.0826, 0.2078, 0.6623], ["O", "8f", 0.0938, 0.2336, 0.1112], ["O", "8f", 0.1043, 0.078, 0.4062], ["O", "8f", 0.1891, 0.3905, 0.9098]], "relaxed_in": "r²SCAN", "starting_structure": "a guess, made by putting other elements into another crystal's structure, and relaxing or resizing it with learned potentials"}, "values": {"filled_shells": {"Te 5s": {"electrons_per_atom": 1.2, "centre_eV": -8.66, "lower_mark_eV": -11.3, "upper_mark_eV": -1.2}, "Te 5p": {"electrons_per_atom": 1.7, "centre_eV": -4.66, "lower_mark_eV": -7.1, "upper_mark_eV": -1.3}, "O 2p": {"electrons_per_atom": 5.0, "centre_eV": -2.56, "lower_mark_eV": -6.3, "upper_mark_eV": -0.7}}, "shares_within_0.3_eV_of_the_valence_band_top_percent": {"O 2p": 73, "Te 5p": 13, "Te 5s": 11, "the rest": 3}, "shares_within_0.3_eV_of_the_conduction_band_bottom_percent": {"O 2p": 32, "Te 5p": 30, "Te 5s": 20, "Sr 4d": 2, "the rest": 16}, "shares_of_the_highest_filled_state_percent": {"O 2p": 72, "Te 5p": 13, "Te 5s": 12, "the rest": 3}, "shares_of_the_lowest_empty_state_percent": {"O 2p": 32, "Te 5s": 22, "Te 5p": 22, "Sr 4d": 3, "the rest": 21}}, "ground_state": {"method": "r²SCAN", "program": "our DFT code", "energy_above_hull_meV_per_atom": 0, "magnetic_order": "none"}, "run_times": {"this_property": ["Our DFT code, r²SCAN single point with density of states, 2 runs (24 atoms, 5×5×5 k-mesh, 11×11×11 k-mesh for the density of states): 97 s to 1.7 min each on 16 vCPUs (AMD EPYC).", "Of these, the runs added for the analysis of the shells (methods run: r²SCAN) used 28 vCPU-minutes.", "Of these, the runs added for the analysis of the band edges (methods run: r²SCAN) used 26 vCPU-minutes.", "A calculation may also rest on runs that weren't added for it."]}}